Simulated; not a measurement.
{"subject": "Segregation of N to the Σ5 (310)[001] symmetric tilt boundary of Ir (fcc)", "series": ["Guests at the Σ5 (310)[001] symmetric tilt boundary of Ir (fcc), in which the guest changes", "N at the grain boundaries of Ir (fcc), in which the boundary changes", "N at the Σ5 (310)[001] symmetric tilt boundary of fcc metals, in which the host changes"], "method": "Plane-wave PAW r²SCAN, at a cutoff of 570 eV, with no spin–orbit coupling, zero-point energy or entropy. The periodic cell has 176 sites and one guest for every 0.94 nm² of the boundary, 9.8 Å from its images. Its size is fixed, and its second boundary, whose atoms are held, is 13.8 Å away. The learned potential PET-MAD proposed forms at the boundary from 52 starts. r²SCAN relaxed 7 of those forms, mostly the likeliest to be lowest. The perfect crystal, in a cell of 108 sites, was searched likewise. The starts had the guest both on sites and in holes, and an atom that it replaces goes to the perfect crystal. A guest beside a vacancy wasn't tried, and a large one may lie lower there. Relaxations ran to 0.015 eV/Å, looser than the program's default, on 4 k-points with a Gaussian smearing of 0.25 eV. Each energy is a single point on 23 k-points, at a smearing of 0.15 eV, with a search for lower electronic states, extrapolated to no smearing. In those the program solves a few k-points and interpolates to the rest, which isn't its default, and the search's trials take a coarser mesh. The other cells' meshes are about as dense. The other methods are such single points on r²SCAN's lowest structures, scaled to their own volume of Ir: PBEsol (480 eV, lengths × 0.9959) and RPBE (480 eV, lengths × 1.011). Neighbours are an element's atoms up to 1.25 times as far as its nearest. A segregation energy is a form's energy less that of the guest's lowest form in the perfect crystal, so a negative one means that the boundary binds it. Whether the guest would dissolve or precipitate isn't tested.", "known_errors": "In our tests on 14 cases in metals, twice the area moved the lowest segregation energy by 0.04 eV on average (6% of the mean size, and at most 0.20 eV), and the change in the work of separation by 0.05 eV on average (5% of the mean size, and at most 0.39 eV). Harder searches on other potentials found a form over 0.05 eV lower, in the bulk or at the boundary, in none of 40 random cases, and on the faces in 1 of 40.", "lab_check": "This sort missed its lab check, of segregation energies in metals. Differences between guests' enthalpies in one metal were off by 0.43 eV, or 139% of their measured size. The median of three of our higher-energy boundaries stood for a polycrystal. Ours is the lowest site's energy at 0 K, while a measurement is made hot, and averages over many sites.", "clean_boundary": {"method": "r²SCAN", "crystal": "fcc", "sigma": 5, "disorientation_deg": 36.87, "energy_J_m2": 1.66, "excess_volume_A": 0.41, "work_of_separation_J_m2": 5.01, "roomiest_hole_radius_A": 2.13, "roomiest_hole_radius_in_the_bulk_A": 1.92, "repeat_in_coincidence_cells": 1, "found_by": "A search of 1,660 trials on interatomic potentials, ranked by the learned PET-MAD, varied the grains' slide, the boundary's number of atoms and its repeat, at the crystal's composition. r²SCAN relaxed the lowest candidates, and this is the lowest of those that ended soundly, or the simplest that ties with it."}, "in_the_perfect_crystal": [{"form": "interstitial", "r²SCAN": {"nearest_site_of_the_clean_cell_A": 1.66, "guest_to_neighbours_A": {"Ir": [1.9, 1.9, 1.9, 1.9]}, "guest_Voronoi_volume_A3": 10.3, "largest_move_of_the_host_A": 0.24, "guest_Bader_charge_e": -0.93}}, {"form": "in place of Ir", "r²SCAN": {"site_without_the_guest": {"neighbours": "12 Ir at a mean 2.72 Å", "Voronoi_volume_A3": 14.2}, "guest_off_that_site_A": 1.07, "guest_to_neighbours_A": {"Ir": [1.96, 1.96, 1.96]}, "guest_Voronoi_volume_A3": 13.2, "largest_move_of_the_host_A": 0.06, "guest_Bader_charge_e": -0.76, "above_the_lowest_eV": 0.93}}], "at_the_boundary": [{"form": "interstitial, 0.3 Å from the plane", "such_places_per_nm2": 17.11, "r²SCAN": {"nearest_site_of_the_clean_cell_A": 1.67, "guest_to_neighbours_A": {"Ir": [1.93, 1.97, 1.99, 1.99]}, "guest_Voronoi_volume_A3": 10.7, "largest_move_of_the_host_A": 0.35, "guest_Bader_charge_e": -0.88, "segregation_energy_eV": -1.53}}, {"form": "interstitial, 0.5 Å from the plane", "such_places_per_nm2": 8.56, "r²SCAN": {"nearest_site_of_the_clean_cell_A": 1.9, "guest_to_neighbours_A": {"Ir": [2.03, 2.03, 2.04, 2.04, 2.05]}, "guest_Voronoi_volume_A3": 10.6, "largest_move_of_the_host_A": 0.17, "guest_Bader_charge_e": -0.93, "segregation_energy_eV": -1.31}}, {"form": "interstitial, on the plane", "such_places_per_nm2": 17.11, "r²SCAN": {"nearest_site_of_the_clean_cell_A": 1.71, "guest_to_neighbours_A": {"Ir": [1.92, 1.94, 1.96, 1.99]}, "guest_Voronoi_volume_A3": 11.1, "largest_move_of_the_host_A": 0.28, "guest_Bader_charge_e": -0.89, "segregation_energy_eV": -1.3}}, {"form": "interstitial, 1.8 Å from the plane", "such_places_per_nm2": 17.11, "r²SCAN": {"nearest_site_of_the_clean_cell_A": 0.99, "guest_to_neighbours_A": {"Ir": [1.96, 1.99, 2.0, 2.03]}, "guest_Voronoi_volume_A3": 11.7, "largest_move_of_the_host_A": 1.14, "guest_Bader_charge_e": -0.87, "segregation_energy_eV": -1.25}}, {"form": "interstitial, 0.8 Å from the plane", "such_places_per_nm2": 17.11, "r²SCAN": {"nearest_site_of_the_clean_cell_A": 1.61, "guest_to_neighbours_A": {"Ir": [1.95, 1.96, 1.97, 1.97]}, "guest_Voronoi_volume_A3": 10.9, "largest_move_of_the_host_A": 0.37, "guest_Bader_charge_e": -0.9, "segregation_energy_eV": -1.19}}, {"form": "interstitial, 0.9 Å from the plane", "such_places_per_nm2": 8.56, "r²SCAN": {"nearest_site_of_the_clean_cell_A": 2.1, "guest_to_neighbours_A": {"Ir": [2.02, 2.07, 2.12, 2.13, 2.19]}, "guest_Voronoi_volume_A3": 10.1, "largest_move_of_the_host_A": 0.16, "guest_Bader_charge_e": -0.88, "segregation_energy_eV": -0.87}}], "lowest_form": {"segregation_energy_eV": {"r²SCAN": -1.53, "PBEsol": -1.68, "RPBE": -1.42}, "agreement": "The methods agree on the sign. In r²SCAN, PBEsol and RPBE the boundary binds the guest. They span 0.26 eV, or 15% of the largest."}, "cohesion": {"method": "The cell is parted at the weakest cut that was found for the clean boundary (others may be as weak) by 13 Å of vacuum, with a dipole correction, and relaxed. The change in the work of separation is the guest's energy on the faces less that in its lowest form at the boundary (Rice and Wang's measure), so a positive one strengthens it and a negative one embrittles it. This is ideal brittle parting, with no plasticity, and it matters only as far as the guest gathers there. r²SCAN relaxed 3 of the potential's forms on the faces.", "lab_check": "This sort passed its lab check, of the sign of a guest's effect on cohesion in metals. Most of those measurements are loose, and the size of the change is unchecked.", "with_the_guest_in_its_lowest_form_on_or_just_under_either_face": {"form": "added, 0.8 Å beyond the outermost plane of a face", "r²SCAN": {"guest_to_neighbours_A": {"Ir": [1.96, 1.96, 1.97]}, "largest_move_of_the_host_A": 0.17, "guest_Bader_charge_e": -0.81, "change_in_work_function_eV": 0.13, "segregation_energy_eV": -3.35}, "change_in_work_of_separation_eV_per_guest": {"r²SCAN": -1.82, "PBEsol": -1.89, "RPBE": -1.87}, "at_this_coverage": {"r²SCAN": {"J_m2": -0.31, "percent_of_the_clean_work": -6.2}}, "agreement": "The methods agree on the sign. In r²SCAN, PBEsol and RPBE it lowers the work of separation of the boundary. They span 0.07 eV, or 4% of the largest."}, "with_the_guest_left_where_that_cut_finds_it": "the same form"}, "structure": {"about": "The lowest form at the boundary, relaxed in r²SCAN, in Å, from the guest outwards. The boundary is normal to z.", "cell": [[7.69, 6.079, 0.0], [-7.69, 6.079, 0.0], [0.0, 0.0, 27.56]], "atoms": "N 0.00 0.00 0.00; Ir -1.48 -0.89 0.86; Ir -1.27 0.21 -1.49; Ir 0.72 1.29 1.33; Ir 0.75 -1.68 -0.76; Ir 2.65 -0.66 0.91; Ir -1.28 2.56 -0.29; Ir 0.66 2.01 -2.07; Ir 0.66 -1.19 2.67; Ir 2.63 0.11 -1.52; Ir 0.68 -0.46 -3.26; Ir -1.26 0.63 3.21; Ir 2.60 2.45 -0.31; Ir -3.18 1.25 1.38; Ir -1.26 -2.32 -2.63; Ir -3.24 -1.75 -0.85; Ir -1.28 -3.63 -0.28; Ir -1.27 3.06 2.13; Ir -1.27 -3.06 2.17; Ir 2.59 0.64 3.23; Ir -3.20 1.96 -2.03; Ir -1.27 1.33 -3.90; Ir 2.57 -2.34 -2.62; Ir -3.23 -1.17 2.70; Ir 2.57 -3.65 -0.30; Ir 2.59 -3.02 2.12; Ir 0.67 4.40 -0.82; Ir 2.58 3.08 2.12; Ir -3.20 -0.47 -3.25; Ir 0.66 2.48 3.83; Ir 0.65 -4.14 -2.03; Ir -1.27 3.76 -2.66; Ir 2.58 1.34 -3.90; Ir 4.49 -1.69 -0.82; Ir 4.51 1.26 1.40; Ir -1.27 -1.77 4.50; Ir 0.65 -4.82 1.39; Ir 0.66 0.04 5.06; Ir -5.11 -0.66 0.89; Ir 2.58 3.75 -2.65; Ir 4.51 1.95 -2.03; Ir 0.67 -3.60 3.86; Ir -1.26 -1.10 -5.06; Ir -5.12 0.10 -1.52; Ir 4.52 -1.17 2.64; Ir 0.66 -2.93 -4.46; Ir 2.58 -1.78 4.49; Ir 0.64 3.15 -4.49; Ir -3.18 2.48 3.85; Ir 4.52 -0.48 -3.27; Ir 0.66 4.92 2.63; Ir 0.66 0.71 -5.69; Ir 2.58 -1.10 -5.07; Ir -3.19 0.04 5.08; Ir -5.11 0.64 3.22; Ir -1.26 1.87 5.66; Ir -3.18 -2.93 -4.47; Ir -1.26 -4.74 -3.89; Ir -3.19 3.14 -4.47; Ir -1.26 4.29 4.50; Ir 4.49 2.48 3.87; Ir 2.57 1.87 5.68; Ir 6.43 -0.68 0.88; Ir -3.19 0.71 -5.69; Ir -5.11 1.33 -3.89; Ir 6.43 0.11 -1.51; Ir 0.66 -2.39 6.29; Ir 4.50 0.03 5.07; Ir -1.27 2.55 -6.33; Ir -1.27 -0.55 6.91; Ir -5.13 -1.78 4.51; Ir 0.66 -1.74 -6.88; Ir -1.27 -4.21 5.67; Ir 6.43 0.61 3.23; Ir -1.27 4.98 -5.08; Ir 2.59 2.55 -6.32; Ir 4.50 0.71 -5.69; Ir -5.12 -1.11 -5.09; Ir 0.66 3.69 6.31; Ir -1.26 -3.53 -6.31; Ir 2.58 -0.55 6.91; Ir -3.19 -2.39 6.29; Ir -1.26 0.10 -7.51; Ir 0.66 1.25 7.48; Ir 2.58 -3.54 -6.31; Ir -7.03 -0.50 -3.26; Ir -3.18 -1.74 -6.88; Ir 0.66 -5.37 -5.69; Ir -5.11 1.87 5.67; Ir 2.58 0.10 -7.51; Ir 4.50 -2.39 6.28; Ir 0.66 4.34 -6.89; Ir -3.18 1.26 7.49; Ir 0.66 1.91 -8.13; Ir 4.50 -1.74 -6.88; Ir -5.11 -0.54 6.91; Ir -7.03 0.04 5.07; Ir -1.26 -2.98 8.11; Ir -1.27 3.09 8.11; Ir 4.50 1.25 7.48; Ir 0.66 -1.16 8.73; Ir 0.66 -4.83 7.48; Ir -3.19 1.91 -8.13; Ir 2.58 -2.98 8.11; Ir 2.58 3.10 8.11; Ir -5.11 0.10 -7.51; Ir -1.26 -2.34 -8.73; Ir 0.66 -4.17 -8.13; Ir 0.66 -0.53 -9.30; Ir -3.18 -1.16 8.73; Ir 2.58 -2.34 -8.73; Ir -1.26 0.67 9.33; Ir 6.42 -0.55 6.91; Ir 4.51 1.91 -8.13; Ir -1.26 3.74 -8.74; Ir 2.58 0.67 9.33; Ir -3.19 -0.53 -9.30; Ir 2.58 3.74 -8.74; Ir 4.50 -1.17 8.73; Ir 6.43 0.10 -7.52; Ir 0.66 4.92 8.73; Ir -1.26 1.28 -9.95; Ir 0.66 2.48 9.90; Ir 4.50 -0.53 -9.30; Ir 2.58 1.28 -9.95; Ir 0.66 -3.60 9.90; Ir -5.11 0.67 9.33; Ir -3.19 2.49 9.90; Ir -1.26 -1.78 10.54; Ir 0.66 5.55 -9.30; Ir 0.66 -2.95 -10.57; Ir 2.58 -1.78 10.54; Ir 0.66 3.13 -10.57; Ir -1.26 -4.80 -9.95; Ir 4.50 2.48 9.90; Ir 0.66 0.08 11.17; Ir -5.11 1.28 -9.95; Ir -1.26 -1.15 -11.17; Ir 6.43 0.67 9.33; Ir -3.18 -2.95 -10.57; Ir -1.26 4.30 10.54; Ir -3.19 3.13 -10.57; Ir 2.58 -1.15 -11.17; Ir -3.18 0.08 11.17; Ir 0.66 0.69 -11.67; Ir -5.11 -1.78 10.54; Ir -1.26 1.87 11.77; Ir 4.51 0.08 11.17; Ir -3.19 0.69 -11.67; Ir 2.58 1.87 11.77; Ir -1.26 4.92 -11.17; Ir -5.11 -1.15 -11.17; Ir 0.66 -2.35 12.27; Ir 4.50 0.69 -11.67; Ir -1.26 -4.21 11.77; Ir -1.26 2.49 -12.39; Ir 0.66 3.73 12.27; Ir 0.66 -5.39 -11.67; Ir -3.19 -2.35 12.27; Ir 2.58 2.49 -12.39; Ir -1.26 -3.58 -12.39; Ir -5.11 1.87 11.77; Ir 0.66 -1.65 -12.89; Ir -1.26 -0.54 12.99; Ir 2.58 -3.58 -12.39; Ir -7.03 0.07 11.16; Ir 2.58 -0.55 12.99; Ir 4.50 -2.35 12.27; Ir -3.19 -1.65 -12.89; Ir 0.66 1.39 13.49; Ir 0.66 4.43 -12.89; Ir 4.50 -1.65 -12.89; Ir -3.19 1.39 13.49; Ir -5.11 -0.54 12.99; Ir 4.50 1.39 13.49; Ir 0.66 -4.69 13.49; Ir 6.43 -0.54 12.99"}, "run_times": ["relaxations with the learned potential PET-MAD, which propose the guest's sites, 3 runs (108 to 176 atoms): 73 to 355 s each on 16 vCPUs (AMD EPYC, Intel Xeon).", "r²SCAN relaxation, 3 runs (108 to 109 atoms): 135 to 290 s each on 8 vCPUs (AMD EPYC).", "r²SCAN single point, with a search for lower electronic states, in the DFT code (108 atoms): 302 s on 16 vCPUs (AMD EPYC).", "r²SCAN single point, with a search for lower electronic states, in the DFT code, 10 runs (109 to 177 atoms): 39 to 105 s each on one H200.", "r²SCAN single point, with a search for lower electronic states, in the DFT code (108 atoms): 45 s on one H100.", "PBEsol stresses of the perfect crystal, for its lattice, in the DFT code (1 atoms): 5 s on 16 vCPUs (AMD EPYC).", "PBEsol single point, with a search for lower electronic states, in the DFT code (109 atoms): 26 s on one H100.", "PBEsol single point, with a search for lower electronic states, in the DFT code, 4 runs (108 to 177 atoms): 21 to 56 s each on one H200.", "RPBE stresses of the perfect crystal, for its lattice, in the DFT code (1 atoms): 5 s on 16 vCPUs (AMD EPYC).", "RPBE single point, with a search for lower electronic states, in the DFT code, 5 runs (108 to 177 atoms): 22 to 58 s each on one H200.", "r²SCAN relaxation (176 atoms): 16 s on one H100.", "r²SCAN relaxation, 13 runs (176 to 177 atoms): 15 to 36 s each on one H200.", "r²SCAN relaxation, 3 runs (176 atoms): 453 to 582 s each on 16 vCPUs (AMD EPYC, Intel Xeon).", "PBEsol single point, with a search for lower electronic states, in the DFT code (177 atoms): 1,291 s on 16 vCPUs (AMD EPYC).", "RPBE single point, with a search for lower electronic states, in the DFT code (177 atoms): 1,019 s on 16 vCPUs (AMD EPYC)."]}